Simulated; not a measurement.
{"formula": "TiFe4Si3", "space_group": "P4/mmm", "property": "lattice thermal conductivity", "of": {"temperature_K": 300}, "method": {"name": "the phonons' Boltzmann equation with three-phonon, four-phonon and isotope scattering, and wave-like tunnelling between branches, on forces from r²SCAN", "program": "The DFT code, phono3py 4.13 and FourPhonon 1.3, with our own scripts for the force constants", "known_error": "In our test of r²SCAN near 300 K on 44 crystals that are bonded in three dimensions, it lay typically 13% above single crystals' measured values and 50% above polycrystals', and one in ten was off by a factor of 2."}, "notes": ["The conductivity is a mean over directions, for the perfect lattice as it is at 0 K, whether or not that survives to this temperature.", "The force constants were fitted to the forces in 90 randomly displaced supercells, without the long-range forces of Born charges, for which the crystal's gap in r²SCAN is too narrow.", "The strongest bonds set the cubic forces' share, which says little of a loosely held atom.", "The carriers' medians are weighted by the heat that each mode carries, and that of the free path needn't be the product of the other two. These medians follow whichever modes still carry the heat, so more scattering can raise them.", "Branches are counted from the lowest at each wavevector.", "The phonons' mesh has 1,521 wavevectors, and a listed mode's share of the heat is that of all its equivalent wavevectors together. The modes nearest Γ also stand for the longer waves that the mesh misses, so their shares, and those of the lowest frequencies, depend on the mesh.", "Tunnelling between branches is in the conductivity, and is left out of the shares of the heat and of the medians.", "The grains' walls are taken to scatter every phonon. The values by axis within one grain include tunnelling.", "The crystal is taken as perfectly ordered, and any mixing of its elements on one kind of site, as in a solid solution, would usually lower the conductivity, and greatly if their masses differ widely.", "An element's sites are numbered in the order in which the structure lists them.", "Wavevectors q are in the reciprocal axes of the conventional cell.", "The remaining notes are on the crystal's structure and ground state.", "In an intermetallic compound, boride, carbide or silicide of a transition metal, the gap in r²SCAN can be too wide as well as too narrow."], "structure": {"cell": {"a": 3.924, "c": 5.552}, "sites": [["Ti", "1a", 0, 0, 0], ["Fe", "4i", 0, 0.5, 0.2594], ["Si", "1b", 0, 0, 0.5], ["Si", "1c", 0.5, 0.5, 0], ["Si", "1d", 0.5, 0.5, 0.5]], "relaxed_in": "r²SCAN", "starting_structure": "a guess, made by putting other elements into another crystal's structure, and relaxing or resizing it with learned potentials"}, "values": {"conductivity_W_per_m_K": 43, "conductivity_by_axis_W_per_m_K": {"a": 44, "b": 44, "c": 40}, "isotopically_pure_conductivity_W_per_m_K": 47, "conductivity_in_100_nm_grains_W_per_m_K": 29, "conductivity_by_axis_within_one_100_nm_grain_W_per_m_K": {"a": 30, "b": 30, "c": 28}, "frequency_below_which_heat_is_carried_in_100_nm_grains_cm-1": {"50%": 216, "90%": 331}, "percent_of_heat_by_the_lowest_three_branches_in_100_nm_grains": 47, "lattice_thermal_diffusivity_mm2_per_s": 13, "isochoric_heat_capacity_MJ_per_m3_K": 3.22, "heat_carriers": {"median_free_path_nm": 35, "median_speed_km_per_s": 3.9, "median_lifetime_ps": 11, "percent_of_heat_capacity_that_carries_half_the_heat": 6.2}, "frequency_below_which_heat_is_carried_cm-1": {"50%": 203, "90%": 319}, "percent_of_heat_by_frequency_cm-1": {"0 to 50": 5, "50 to 100": 12, "100 to 150": 10, "150 to 200": 22, "200 to 250": 23, "250 to 300": 14, "300 to 350": 9, "over 350": 5}, "percent_of_heat_by_branch": {"1": 12, "2": 18, "3": 24, "4": 8, "5": 9, "6": 4, "7 to 24": 25}, "modes_that_carry_the_most_heat": [{"branch": 3, "at": "q = (1/13, 0, 0)", "equivalent_wavevectors": 4, "frequency_cm-1": 54, "speed_km_per_s": 8.2, "lifetime_ps": 53, "percent_of_heat": 2.0}, {"branch": 3, "at": "q = (1/13, 0, 1/9)", "equivalent_wavevectors": 8, "frequency_cm-1": 76, "speed_km_per_s": 8.0, "lifetime_ps": 21, "percent_of_heat": 1.2}, {"branch": 3, "at": "q = (0, 0, 1/9)", "equivalent_wavevectors": 2, "frequency_cm-1": 55, "speed_km_per_s": 8.2, "lifetime_ps": 61, "percent_of_heat": 1.1}, {"branch": 2, "at": "q = (1/13, 0, 0)", "equivalent_wavevectors": 4, "frequency_cm-1": 34, "speed_km_per_s": 5.1, "lifetime_ps": 78, "percent_of_heat": 1.1}, {"branch": 1, "at": "q = (1/13, 0, 1/9)", "equivalent_wavevectors": 8, "frequency_cm-1": 46, "speed_km_per_s": 4.9, "lifetime_ps": 45, "percent_of_heat": 1.0}, {"branch": 3, "at": "q = (1/13, 1/13, 0)", "equivalent_wavevectors": 4, "frequency_cm-1": 78, "speed_km_per_s": 8.3, "lifetime_ps": 30, "percent_of_heat": 0.9}, {"branch": 3, "at": "q = (3/13, 2/13, 1/9)", "equivalent_wavevectors": 16, "frequency_cm-1": 193, "speed_km_per_s": 6.8, "lifetime_ps": 15, "percent_of_heat": 0.9}, {"branch": 3, "at": "q = (1/13, 1/13, 1/9)", "equivalent_wavevectors": 8, "frequency_cm-1": 94, "speed_km_per_s": 8.0, "lifetime_ps": 15, "percent_of_heat": 0.8}], "heat_capacity_weighted_anharmonic_linewidth_percent_of_frequency": 0.27, "cubic_forces_at_classical_thermal_displacements_percent_of_harmonic": 10, "four_phonon_percent_of_heat_carrying_phonons_scattering": 7, "tunnelling_percent_of_conductivity": 1}, "ground_state": {"method": "r²SCAN", "program": "dft", "energy_above_hull_meV_per_atom": 0, "magnetic_order": "none"}, "notes_on_the_results": {"notes": ["The conductivity would be 9% higher without four-phonon scattering, and unchanged in the relaxation-time approximation.", "Our own correction for the longest sound waves, which phono3py's mesh samples poorly, gives 5% of the conductivity.", "By the fitted force constants, the lowest optical mode at Γ is 215 cm⁻¹, moving the atoms mostly perpendicular to c, with 100% of its kinetic energy on Fe; and the lowest mode of the waves that double the cell, at Z, is 131 cm⁻¹, moving the atoms mostly perpendicular to c, with 68% of its kinetic energy on Fe, 20% on Ti and 12% on Si (12% on Si2). A mode can be low because its atoms are heavy, so these shares needn't show which atom is held most loosely.", "A separate calculation of its harmonic spectrum, by frozen waves, found no imaginary mode at its own wavevectors."]}, "run_times": {"this_property": ["Drawing of randomly displaced supercells: 1 s on 4 vCPUs (AMD EPYC).", "r²SCAN single point, 94 runs: from 12 s (24 atoms, 75 k-points) to 47 s (40 atoms, 100 k-points) on 16 vCPUs (AMD EPYC), summing to 36 min.", "phono3py and FourPhonon, phonon Boltzmann transport with three-phonon scattering and randomly sampled four-phonon processes, after a fit of force constants to given forces (8 atoms, 1,521 three-phonon q-points): 4.3 min on 16 vCPUs (AMD EPYC).", "Together these used 11 vCPU-hours."]}}